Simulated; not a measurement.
{"series": "Wet etching by H₃O⁺ (hydrolysis), with 3 further water molecules: SiF–NHSiH₃, with F or NHSiH₃ on the centre", "what_changes": "the number of NHSiH₃ groups on the centre", "about": "These values are gathered from the members' own records, and the series may have further members that aren't given here. A pair of members is compared in the methods that have both. The methods disagree on it if two put it in opposite orders, each by more than any stated margin, and it's otherwise too close to tell if one is within that margin. Signs are counted likewise. A percentage is null where the mean size is within the margin. Agreement between methods doesn't show that they're right.", "quantities": [{"quantity": "the free-energy barrier at 25 °C, in kJ/mol, as the largest rise from the separate reactants, their complex or an intermediate", "methods_and_checks": ["Each cluster is a free molecule, whose name gives the bond that breaks after a dash, or as atoms 1 and 2 of its SMILES, and one step's rate isn't a film's etch rate. The functionals' values are def2-TZVPD single points by PySCF 2.15.1, in SMD water unless another continuum is named, on B3LYP-D4's structures, which a learned potential proposed, and with B3LYP-D4's vibrations. Any CCSD(T) is Psi4 1.11's DLPNO, with MP2's correction to the basis limit and ωB97M-V's solvation. The separate reactants are the cluster alone, and the etchant with its waters, each at 1 mol/L but for water, which is pure. Every method's barrier is along the path whose top is the lowest found by ωB97M-V, though it may start from a minimum beside that path, and every method's highest free energy is on that same path, which needn't be the lowest by the other methods. These calculations missed their check against measurements. ωB97M-V's barriers are 13 kJ/mol (17%) off on average for molecules in water, and order 49 of 53 clearly different pairs rightly, but its differences are about as far off as the measured ones are large. Against films' etch rates it's 27 kJ/mol (30%) off for Si, Ge and their compounds, and 44 (54%) too low for metals' oxides. It orders only 24 of 35 clear pairs of films rightly, and wrongly makes nitride faster than silica in dilute HF, and Ge slower than Si in H₂O₂.", "Water's own path also runs in such a bath, so a barrier above water's doesn't mean that this etchant slows the step."], "members": [{"member": "SiF₃–NHSiH₃", "note": "Associative. Its record lists a doubt.", "ωB97M-V": 52.9, "PBE0-D3(BJ)": 54.7, "r²SCAN-D4": 49.0, "LC-ωPBE-D3(BJ)": 55.9, "CCSD(T)": 62.2, "ωB97M-V in C-PCM": 72.3}, {"member": "Si(NHSiH₃)F₂–NHSiH₃", "note": "Associative.", "ωB97M-V": 59.0, "PBE0-D3(BJ)": 58.6, "r²SCAN-D4": 58.1, "LC-ωPBE-D3(BJ)": 62.2, "ωB97M-V in C-PCM": 53.4}, {"member": "Si(NHSiH₃)₂F–NHSiH₃", "note": "Associative.", "ωB97M-V": 46.6, "PBE0-D3(BJ)": 49.2, "r²SCAN-D4": 48.4, "LC-ωPBE-D3(BJ)": 50.2, "CCSD(T)": 46.7, "ωB97M-V in C-PCM": 43.8}], "agreement": {"margin": 4.0, "all methods": {"on_each_member's_sign": {"agree": 3, "disagree": 0}, "on_each_pair's_order": {"agree": 1, "disagree": 1, "too_close_to_tell": 1}}, "PBE0-D3(BJ) against ωB97M-V": {"on_each_member's_sign": {"agree": 3, "disagree": 0}, "on_each_pair's_order": {"agree": 2, "disagree": 0, "too_close_to_tell": 1}, "mean_difference": 1.33, "mean_absolute_difference_as_percent_of_the_mean_size": 3.0, "mean_absolute_difference_in_changes_between_members_as_percent_of_their_mean_size": 24.2}, "r²SCAN-D4 against ωB97M-V": {"on_each_member's_sign": {"agree": 3, "disagree": 0}, "on_each_pair's_order": {"agree": 2, "disagree": 0, "too_close_to_tell": 1}, "mean_difference": -1.0, "mean_absolute_difference_as_percent_of_the_mean_size": 4.2, "mean_absolute_difference_in_changes_between_members_as_percent_of_their_mean_size": 46.0}, "LC-ωPBE-D3(BJ) against ωB97M-V": {"on_each_member's_sign": {"agree": 3, "disagree": 0}, "on_each_pair's_order": {"agree": 3, "disagree": 0}, "mean_difference": 3.27, "mean_absolute_difference_as_percent_of_the_mean_size": 6.2, "mean_absolute_difference_in_changes_between_members_as_percent_of_their_mean_size": 4.8}, "ωB97M-V in C-PCM against ωB97M-V": {"on_each_member's_sign": {"agree": 3, "disagree": 0}, "on_each_pair's_order": {"agree": 2, "disagree": 1}, "mean_difference": 3.67, "mean_absolute_difference_as_percent_of_the_mean_size": 17.5, "mean_absolute_difference_in_changes_between_members_as_percent_of_their_mean_size": 201.6}, "CCSD(T) against ωB97M-V": {"on_each_member's_sign": {"agree": 2, "disagree": 0}, "on_each_pair's_order": {"agree": 1, "disagree": 0}, "mean_difference": 4.7, "mean_absolute_difference_as_percent_of_the_mean_size": 9.4, "mean_absolute_difference_in_changes_between_members_as_percent_of_their_mean_size": 146.0}}}, {"quantity": "the path's highest free energy above the separate reactants at 25 °C, in kJ/mol", "methods_and_checks": ["Each cluster is a free molecule, whose name gives the bond that breaks after a dash, or as atoms 1 and 2 of its SMILES, and one step's rate isn't a film's etch rate. The functionals' values are def2-TZVPD single points by PySCF 2.15.1, in SMD water unless another continuum is named, on B3LYP-D4's structures, which a learned potential proposed, and with B3LYP-D4's vibrations. Any CCSD(T) is Psi4 1.11's DLPNO, with MP2's correction to the basis limit and ωB97M-V's solvation. The separate reactants are the cluster alone, and the etchant with its waters, each at 1 mol/L but for water, which is pure. Every method's barrier is along the path whose top is the lowest found by ωB97M-V, though it may start from a minimum beside that path, and every method's highest free energy is on that same path, which needn't be the lowest by the other methods. These calculations missed their check against measurements. ωB97M-V's barriers are 13 kJ/mol (17%) off on average for molecules in water, and order 49 of 53 clearly different pairs rightly, but its differences are about as far off as the measured ones are large. Against films' etch rates it's 27 kJ/mol (30%) off for Si, Ge and their compounds, and 44 (54%) too low for metals' oxides. It orders only 24 of 35 clear pairs of films rightly, and wrongly makes nitride faster than silica in dilute HF, and Ge slower than Si in H₂O₂.", "Water's own path also runs in such a bath, so a barrier above water's doesn't mean that this etchant slows the step."], "members": [{"member": "SiF₃–NHSiH₃", "ωB97M-V": 52.9, "PBE0-D3(BJ)": 54.7, "r²SCAN-D4": 49.0, "LC-ωPBE-D3(BJ)": 55.9, "CCSD(T)": 62.2, "ωB97M-V in C-PCM": 72.3}, {"member": "Si(NHSiH₃)F₂–NHSiH₃", "ωB97M-V": 59.0, "PBE0-D3(BJ)": 58.6, "r²SCAN-D4": 58.1, "LC-ωPBE-D3(BJ)": 62.2, "ωB97M-V in C-PCM": 53.4}, {"member": "Si(NHSiH₃)₂F–NHSiH₃", "ωB97M-V": 46.6, "PBE0-D3(BJ)": 49.2, "r²SCAN-D4": 48.4, "LC-ωPBE-D3(BJ)": 50.2, "CCSD(T)": 46.7, "ωB97M-V in C-PCM": 43.8}], "agreement": {"margin": 4.0, "all methods": {"on_each_member's_sign": {"agree": 3, "disagree": 0}, "on_each_pair's_order": {"agree": 1, "disagree": 1, "too_close_to_tell": 1}}, "PBE0-D3(BJ) against ωB97M-V": {"on_each_member's_sign": {"agree": 3, "disagree": 0}, "on_each_pair's_order": {"agree": 2, "disagree": 0, "too_close_to_tell": 1}, "mean_difference": 1.33, "mean_absolute_difference_as_percent_of_the_mean_size": 3.0, "mean_absolute_difference_in_changes_between_members_as_percent_of_their_mean_size": 24.2}, "r²SCAN-D4 against ωB97M-V": {"on_each_member's_sign": {"agree": 3, "disagree": 0}, "on_each_pair's_order": {"agree": 2, "disagree": 0, "too_close_to_tell": 1}, "mean_difference": -1.0, "mean_absolute_difference_as_percent_of_the_mean_size": 4.2, "mean_absolute_difference_in_changes_between_members_as_percent_of_their_mean_size": 46.0}, "LC-ωPBE-D3(BJ) against ωB97M-V": {"on_each_member's_sign": {"agree": 3, "disagree": 0}, "on_each_pair's_order": {"agree": 3, "disagree": 0}, "mean_difference": 3.27, "mean_absolute_difference_as_percent_of_the_mean_size": 6.2, "mean_absolute_difference_in_changes_between_members_as_percent_of_their_mean_size": 4.8}, "ωB97M-V in C-PCM against ωB97M-V": {"on_each_member's_sign": {"agree": 3, "disagree": 0}, "on_each_pair's_order": {"agree": 2, "disagree": 1}, "mean_difference": 3.67, "mean_absolute_difference_as_percent_of_the_mean_size": 17.5, "mean_absolute_difference_in_changes_between_members_as_percent_of_their_mean_size": 201.6}, "CCSD(T) against ωB97M-V": {"on_each_member's_sign": {"agree": 2, "disagree": 0}, "on_each_pair's_order": {"agree": 1, "disagree": 0}, "mean_difference": 4.7, "mean_absolute_difference_as_percent_of_the_mean_size": 9.4, "mean_absolute_difference_in_changes_between_members_as_percent_of_their_mean_size": 146.0}}}]}